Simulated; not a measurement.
{"material": "Fm-3m Co(110) on P-62m SrAs(10-10)", "family": "metals on semiconductors and insulators", "design": {"substrate": "SrAs", "film": "Co Fm-3m", "fit": 1}, "method": "One abrupt interface between two stoichiometric slabs in vacuum, at 0 K, with the film strained to the substrate. Indices are on the axes of each space group's standard setting. Each crystal was relaxed beforehand in r²SCAN+rVV10 in VASP. The learned potential PET-MAD ranked its faces and endings, and with D3 chose the arrangement, and but for magnetic metals and some other magnets set the film's thinning and inner displacements and each slab's far face, which DFT holds as they are. r²SCAN+rVV10 in our DFT code (PAW, 480 eV, dipole correction) relaxed up to 6 Å on each side of the interface, and the same atoms of each slab alone, for up to three pairs of endings. The values are those of the pair with the highest work of separation less the cost of its two cuts, which is the potential's less what the bare slabs gain in DFT. Band edges are those of the unstrained bulk crystals in HSE06, plus any spin–orbit shift from r²SCAN in VASP, lined up by the atoms' potentials in each slab's middle, and followed to the interface along any field there.", "check_against_measurements": {"summary": "The barriers were compared with published measurements on 249 pairs, whatever face was measured and with a pair's two barriers related by its measured gap, and were 0.45 eV off for electrons and 0.53 for holes (root mean square), with the largest misses on wide gaps. Their differences between two substrates under one metal beat predicting none, though for electrons only narrowly without the gaps of over 5 eV, but those between two metals on one substrate didn't: they were 0.44 eV off against 0.38, though 70% of those measured at 0.2 eV or more had the right sign. The works were compared with those of 62 pairs, mostly from liquid drops on ceramics or glass and then raised by 28% (the median by which the solid metals' calculated surface energies exceed their liquids' measured surface tensions), and were 0.76 J/m² too high on average, most of all on nitrides, SiC and diamond, and their differences were worse than predicting none (1.04 against 0.54 J/m²). The dipole is unchecked. Where two metals' barriers were calculated to differ by 0.65 eV or more, the measured difference was typically a third of that, so a ranking of metals is the calculation's, and may not hold in real contacts. The 25 electron barriers that were calculated at 0.6 eV or less, with 1.5 eV or more for holes, were 0.5 eV too low on average. About a fifth of the library was added after this comparison: most of its magnets, ordered alloys and semimetals, every crystal of over 24 atoms, and those with Pr, Nd or a noble gas. Eleven electron barriers with those metals, seven of them Cr's, were then 0.77 eV off, or 0.43 without Cr on BN, which was 2.2 eV too low. Three more were stopped unfinished.", "properties": {"electron barrier": {"bar": "missed, with an error in a change of substrate of 0.63 eV, against a bar of 0.40 and 1.31 for predicting no change", "least_change_taken_as_resolved": "0.65 eV"}, "hole barrier": {"bar": "missed, with an error in a change of substrate of 0.80 eV, against a bar of 0.40 and 1.71 for predicting no change", "least_change_taken_as_resolved": "0.8 eV"}}, "failed": {"a barrier's change between two metals on one substrate": "an error of 0.44 eV, against a bar of 0.40 and 0.38 for predicting no change", "work of separation": "an error in a change of 1.04 J/m², against a bar of 0.45 and 0.54 for predicting no change"}}, "known_limit": "Against measurements of liquid metals on crystals with a gap, this method's works of separation did worse than predicting no change. They are those of ideal, clean faces, and can be many times the measured ones, above all on diamond, SiC and nitrides.", "warnings": ["Nothing tests how far the two crystals would react in time, or whether this interface could be grown. Other faces, endings or oxygen contents can give very different values."], "caution": "Some of these results are doubtful; see the notes after them.", "substrate": {"formula": "SrAs", "space_group": "P-62m", "lattice_lengths_A": [8.263, 8.263, 6.242], "face": "(10-10)", "cells_in_the_ending": 1, "outer_planes_before_relaxing": "SrAs₂, Sr at 0.3 Å, Sr₂As₂ at 2.5 Å", "on_the_relaxed_bare_face": "each element's outermost atom lies at a depth of 0.0 Å for Sr and 0.0 Å for As", "hse06_gap_eV": 0.57, "r2scan_rvv10_gap_without_spin_orbit_coupling_eV": 0.3, "spin_orbit_coupling_included": true, "bare_ionisation_energy_eV": 3.33, "bare_electron_affinity_eV": 2.76}, "film": {"formula": "Co", "space_group": "Fm-3m", "lattice_lengths_A": [3.502, 3.502, 3.502], "face": "(110)", "cells_in_the_ending": 1, "outer_planes_before_relaxing": "Co, Co at 1.2 Å, Co at 2.5 Å", "note": "The lattice lengths are the unstrained crystal's, and the bare levels the strained film's.", "bare_work_function_eV": 4.58}, "fit": "6 cells of Co(110) on 1 of SrAs(10-10), with [1-1-1] along [0001], in 51.6 Å² and 108 atoms; the film is strained by +2.9% and −3.7% in the plane and +0.4% along its normal", "values": {"electron_barrier_eV": -0.12, "hole_barrier_eV": 0.69, "work_of_separation_J_per_m2": 2.22, "shortest_distance_across_A": 2.4, "interface_dipole_eV": 1.94}, "standard_errors": {"electron_barrier_eV": 0.2, "hole_barrier_eV": 0.2, "interface_dipole_eV": 0.2}, "definitions": {"electron_barrier_eV": "The substrate's conduction edge less the Fermi level.", "hole_barrier_eV": "The Fermi level less the substrate's valence edge.", "work_of_separation_J_per_m2": "The energy to part the interface into two relaxed slabs, with the film still strained.", "shortest_distance_across_A": "The shortest distance between an atom of the substrate and one of the film.", "interface_dipole_eV": "How far joining raises the film's levels against the substrate's, from where a common vacuum level puts them.", "standard_errors": "Rough allowances for tied endings, a field in a slab, charge in r²SCAN's bands or a semimetal's gap on the k-mesh. They aren't statistical, and leave out the method's own error."}, "search": ["the learned potential PET-MAD, with D3's dispersion, relaxed 32 placings, and has a work of separation of 2.84 J/m² for this one", "SrAs ends, before relaxing and in one cell of its face, in SrAs₂, Sr at 0.3 Å, Sr₂As₂ at 2.5 Å", "the potential has no spin, and was given Ni in place of Co", "in the search, ferromagnetic Co kept its bulk's structure throughout"], "other_endings": [], "bonding": "shortest distance across 2.40 Å (Co–As, the film's atom first); contacts within 1.17 times their covalent radii and 0.7 Å of both atoms' shortest: Co–As 17.4 per nm² at 2.40–2.71 Å, Co–Sr 17.4 per nm² at 2.90–3.58 Å", "structure": {"cell_A": [[6.242, 0.0, 0.0], [0.0, 8.263, 0.0], [0.0, 0.0, 53.76]], "symbols": "Sr As As Sr Sr Sr As As Sr As As Sr Sr As As Sr Sr Sr As As Sr As As Sr Sr As As Sr Sr Sr As As Sr As As Sr Sr As As Sr Sr Sr As As Sr As As Sr Co Co Co Co Co Co Co Co Co Co Co Co Co Co Co Co Co Co Co Co Co Co Co Co Co Co Co Co Co Co Co Co Co Co Co Co Co Co Co Co Co Co Co Co Co Co Co Co Co Co Co Co Co Co Co Co Co Co Co Co", "substrate_atoms": 48, "positions_from_the_learned_potential_A": [[3.12, 2.33, 7.24], [4.99, 0.03, 7.33], [1.25, 0.03, 7.33], [0.0, 5.6, 7.47], [6.24, 1.59, 9.68], [3.12, 7.09, 9.62], [4.38, 4.14, 9.53], [1.87, 4.14, 9.53], [0.0, 5.41, 11.83], [4.97, 0.0, 12.0], [1.28, 0.0, 12.0], [3.12, 2.66, 12.15], [3.12, 6.8, 14.23], [4.97, 4.13, 14.38], [1.28, 4.13, 14.38], [0.0, 1.28, 14.55], [0.0, 5.7, 16.77], [3.12, 2.93, 16.77], [4.37, 0.0, 16.77], [1.88, 0.0, 16.77], [0.0, 1.28, 18.99], [4.97, 4.13, 19.16], [1.28, 4.13, 19.16], [3.12, 6.8, 19.31], [3.12, 2.66, 21.39], [4.97, 8.26, 21.54], [1.28, 8.26, 21.54], [0.0, 5.41, 21.71], [0.0, 1.57, 23.93], [3.12, 7.06, 23.93], [4.37, 4.13, 23.93], [1.88, 4.13, 23.93], [0.0, 5.41, 26.15], [4.97, 0.0, 26.31], [1.28, 0.0, 26.31], [3.12, 2.66, 26.47], [3.12, 6.8, 28.54], [4.97, 4.13, 28.7], [1.28, 4.13, 28.7], [0.0, 1.28, 28.86], [6.18, 5.69, 31.17], [3.16, 2.83, 30.99], [4.39, 8.25, 30.98], [1.85, 8.25, 30.93], [0.07, 1.16, 33.25], [5.3, 4.4, 34.09], [2.75, 2.81, 34.19], [3.04, 6.96, 33.41], [0.83, 1.5, 46.52], [4.99, 2.19, 45.27], [0.83, 1.5, 44.03], [4.99, 2.19, 42.79], [0.83, 1.5, 41.54], [4.99, 2.19, 40.3], [0.83, 1.5, 39.06], [4.99, 2.19, 37.81], [0.83, 1.5, 36.57], [4.99, 2.19, 35.33], [0.83, 5.63, 46.52], [4.99, 6.32, 45.27], [0.83, 5.63, 44.03], [4.99, 6.32, 42.79], [0.83, 5.63, 41.54], [4.99, 6.32, 40.3], [0.83, 5.63, 39.06], [4.99, 6.32, 37.81], [0.83, 5.63, 36.57], [4.99, 6.32, 35.33], [2.91, 2.87, 46.52], [0.83, 3.56, 45.27], [2.91, 2.87, 44.03], [0.83, 3.56, 42.79], [2.91, 2.87, 41.54], [0.83, 3.56, 40.3], [2.91, 2.87, 39.06], [0.83, 3.56, 37.81], [2.91, 2.87, 36.57], [0.83, 3.56, 35.33], [2.91, 7.01, 46.52], [0.83, 7.69, 45.27], [2.91, 7.01, 44.03], [0.83, 7.69, 42.79], [2.91, 7.01, 41.54], [0.83, 7.69, 40.3], [2.91, 7.01, 39.06], [0.83, 7.69, 37.81], [2.91, 7.01, 36.57], [0.83, 7.69, 35.33], [4.99, 4.25, 46.52], [2.91, 4.94, 45.27], [4.99, 4.25, 44.03], [2.91, 4.94, 42.79], [4.99, 4.25, 41.54], [2.91, 4.94, 40.3], [4.99, 4.25, 39.06], [2.91, 4.94, 37.81], [4.99, 4.25, 36.57], [2.91, 4.94, 35.33], [4.99, 0.12, 46.52], [2.91, 0.81, 45.27], [4.99, 0.12, 44.03], [2.91, 0.81, 42.79], [4.99, 0.12, 41.54], [2.91, 0.81, 40.3], [4.99, 0.12, 39.06], [2.91, 0.81, 37.81], [4.99, 0.12, 36.57], [2.91, 0.81, 35.33]], "relaxed_positions_A": [[3.12, 2.33, 7.24], [4.99, 0.03, 7.33], [1.25, 0.03, 7.33], [0.0, 5.6, 7.47], [6.24, 1.59, 9.68], [3.12, 7.09, 9.62], [4.38, 4.14, 9.53], [1.87, 4.14, 9.53], [0.0, 5.41, 11.83], [4.97, 0.0, 12.0], [1.28, 0.0, 12.0], [3.12, 2.66, 12.15], [3.12, 6.8, 14.23], [4.97, 4.13, 14.38], [1.28, 4.13, 14.38], [0.0, 1.28, 14.55], [0.0, 5.7, 16.77], [3.12, 2.93, 16.77], [4.37, 0.0, 16.77], [1.88, 0.0, 16.77], [0.0, 1.28, 18.99], [4.97, 4.13, 19.16], [1.28, 4.13, 19.16], [3.12, 6.8, 19.31], [3.12, 2.66, 21.39], [4.97, 8.26, 21.54], [1.28, 8.26, 21.54], [0.0, 5.41, 21.71], [0.0, 1.57, 23.93], [3.12, 7.06, 23.93], [4.37, 4.13, 23.93], [1.88, 4.13, 23.93], [0.0, 5.41, 26.15], [4.97, 0.0, 26.31], [1.28, 0.0, 26.31], [3.12, 2.66, 26.47], [3.12, 6.8, 28.54], [4.97, 4.13, 28.7], [1.28, 4.13, 28.7], [0.0, 1.28, 28.86], [6.2, 5.71, 31.12], [3.19, 2.85, 31.0], [4.37, 8.26, 30.96], [1.85, 8.24, 30.93], [-0.0, 1.2, 33.24], [5.18, 4.35, 33.78], [2.6, 2.77, 34.03], [3.06, 6.91, 33.42], [0.84, 1.5, 46.58], [5.0, 2.19, 45.34], [0.84, 1.5, 44.09], [5.0, 2.19, 42.85], [0.84, 1.5, 41.61], [5.0, 2.18, 40.35], [0.82, 1.51, 39.08], [4.94, 2.17, 37.86], [0.65, 1.57, 36.55], [4.7, 2.43, 35.37], [0.84, 5.63, 46.58], [5.0, 6.32, 45.34], [0.84, 5.63, 44.09], [5.0, 6.32, 42.85], [0.84, 5.63, 41.61], [5.0, 6.33, 40.35], [0.86, 5.63, 39.1], [5.04, 6.36, 37.83], [1.05, 5.6, 36.6], [5.31, 6.2, 35.36], [2.92, 2.88, 46.58], [0.84, 3.56, 45.34], [2.92, 2.88, 44.09], [0.84, 3.56, 42.85], [2.92, 2.88, 41.61], [0.84, 3.57, 40.37], [2.9, 2.87, 39.13], [0.81, 3.58, 37.91], [2.76, 2.87, 36.73], [0.75, 3.65, 35.35], [2.92, 7.01, 46.58], [0.84, 7.7, 45.34], [2.92, 7.01, 44.09], [0.84, 7.7, 42.85], [2.92, 7.01, 41.61], [0.84, 7.7, 40.35], [2.93, 7.0, 39.09], [0.85, 7.71, 37.89], [3.03, 6.95, 36.54], [0.86, 7.69, 35.58], [5.0, 4.25, 46.58], [2.92, 4.94, 45.34], [5.0, 4.25, 44.09], [2.92, 4.94, 42.85], [5.0, 4.25, 41.61], [2.92, 4.95, 40.36], [5.01, 4.26, 39.14], [2.98, 4.94, 37.9], [5.08, 4.28, 36.74], [3.15, 4.74, 35.39], [5.0, 0.12, 46.58], [2.92, 0.81, 45.34], [5.0, 0.12, 44.09], [2.92, 0.81, 42.85], [5.0, 0.12, 41.61], [2.92, 0.8, 40.35], [5.0, 0.13, 39.08], [2.92, 0.78, 37.86], [4.93, 0.15, 36.4], [2.78, 0.86, 35.47]], "largest_force_eV_per_A": 0.045}, "notes_on_the_results": {"warnings": ["The Fermi level has reached r²SCAN's own conduction band, whose carriers hold it back, so the barriers are less sure. The edges are read just behind the relaxed atoms.", "A negative barrier's size isn't reliable, since the edges were corrected after the charge had settled, and the k-mesh misses the band's extremum. It means that there is little or no barrier, and that the other is about the gap.", "The joined cell has rearranged, moving an atom of As in SrAs by 2.0 Å, and another search could end elsewhere."]}, "run_times": ["structure search with the learned potential PET-MAD and D3 (108 atoms): 108 s on 16 vCPUs (Intel Xeon).", "r²SCAN+rVV10 potentials and edges of a bulk crystal in our DFT code (12 atoms): 8 s on 16 vCPUs (AMD EPYC).", "HSE06 band edges of a bulk crystal in our DFT code (12 atoms): 22 s on 16 vCPUs (AMD EPYC).", "r²SCAN+rVV10 relaxation of a slab in our DFT code, 4 runs (48 to 108 atoms): 85 to 4,652 s each on 16 vCPUs (AMD EPYC, Intel Xeon).", "r²SCAN+rVV10 single point of a slab in our DFT code (108 atoms): 2,001 s on 60 vCPUs (AMD EPYC).", "r²SCAN+rVV10 single point of a slab in our DFT code, 2 runs (48 to 60 atoms): 67 to 100 s each on 16 vCPUs (AMD EPYC)."]}